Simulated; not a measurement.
{"material": "P-6m2 WN(10-12) on I4mm Pb₂ZrTiO₆(110) [perovskite (100)]", "family": "metals on semiconductors and insulators", "design": {"substrate": "Pb2ZrTiO6", "film": "WN", "fit": 1}, "method": "One abrupt interface between two stoichiometric slabs in vacuum, at 0 K, with the film strained to the substrate. Indices are on the axes of each space group's standard setting. Each crystal was relaxed beforehand in r²SCAN+rVV10 in VASP. The learned potential PET-MAD ranked its faces and endings, and with D3 chose the arrangement, and but for magnetic metals and some other magnets set the film's thinning and inner displacements and each slab's far face, which DFT holds as they are. r²SCAN+rVV10 in our DFT code (PAW, 480 eV, dipole correction) relaxed up to 6 Å on each side of the interface, and the same atoms of each slab alone, for up to three pairs of endings. The values are those of the pair with the highest work of separation less the cost of its two cuts, which is the potential's less what the bare slabs gain in DFT. Band edges are those of the unstrained bulk crystals in HSE06, plus any spin–orbit shift, lined up by the atoms' potentials in each slab's middle, and followed to the interface along any field there. The spin–orbit shifts of Pb₂ZrTiO₆ are HSE06's own, on that build. They're how far the whole zone's edges move, against the mean potential, when the coupling is turned on.", "check_against_measurements": {"summary": "The barriers were compared with published measurements on 249 pairs, whatever face was measured and with a pair's two barriers related by its measured gap, and were 0.45 eV off for electrons and 0.53 for holes (root mean square), with the largest misses on wide gaps. Their differences between two substrates under one metal beat predicting none, though for electrons only narrowly without the gaps of over 5 eV, but those between two metals on one substrate didn't: they were 0.44 eV off against 0.38, though 70% of those measured at 0.2 eV or more had the right sign. The works were compared with those of 62 pairs, mostly from liquid drops on ceramics or glass and then raised by 28% (the median by which the solid metals' calculated surface energies exceed their liquids' measured surface tensions), and were 0.76 J/m² too high on average, most of all on nitrides, SiC and diamond, and their differences were worse than predicting none (1.04 against 0.54 J/m²). The dipole is unchecked. Where two metals' barriers were calculated to differ by 0.65 eV or more, the measured difference was typically a third of that, so a ranking of metals is the calculation's, and may not hold in real contacts. The 25 electron barriers that were calculated at 0.6 eV or less, with 1.5 eV or more for holes, were 0.5 eV too low on average. About a fifth of the library was added after this comparison: most of its magnets, ordered alloys and semimetals, every crystal of over 24 atoms, and those with Pr, Nd or a noble gas. Eleven electron barriers with those metals, seven of them Cr's, were then 0.77 eV off, or 0.43 without Cr on BN, which was 2.2 eV too low. Three more were stopped unfinished.", "properties": {"electron barrier": {"bar": "missed, with an error in a change of substrate of 0.63 eV, against a bar of 0.40 and 1.31 for predicting no change", "least_change_taken_as_resolved": "0.65 eV"}, "hole barrier": {"bar": "missed, with an error in a change of substrate of 0.80 eV, against a bar of 0.40 and 1.71 for predicting no change", "least_change_taken_as_resolved": "0.8 eV"}}, "failed": {"a barrier's change between two metals on one substrate": "an error of 0.44 eV, against a bar of 0.40 and 0.38 for predicting no change", "work of separation": "an error in a change of 1.04 J/m², against a bar of 0.45 and 0.54 for predicting no change"}}, "known_limit": "Against measurements of liquid metals on crystals with a gap, this method's works of separation did worse than predicting no change. They are those of ideal, clean faces, and can be many times the measured ones, above all on diamond, SiC and nitrides. Our DFT code often warns that a k-mesh, which is shifted off Γ, lacks the crystal's symmetry. For 107 bulk crystals with that warning, the HSE06 gaps were within 0.1 eV of VASP's. Its effect on the slabs is untested.", "warnings": ["Pb₂ZrTiO₆ is a small ordered cell, which stands for a crystal whose mixed atoms are usually disordered. Its gap and band edges may differ from a random one's by a few tenths of an eV.", "Nothing tests how far the two crystals would react in time, or whether this interface could be grown. Other faces, endings or oxygen contents can give very different values."], "caution": "Some of these results are doubtful; see the notes after them.", "substrate": {"formula": "Pb2ZrTiO6", "space_group": "I4mm", "lattice_lengths_A": [5.683, 5.683, 8.287], "face": "(110)", "cells_in_the_ending": 1, "outer_planes_before_relaxing": "ZrTiO₄, Pb₂O₂ at 2.0 Å", "on_the_relaxed_bare_face": "each element's outermost atom lies at a depth of 0.0 Å for O, 0.1 Å for Zr, 0.2 Å for Ti and 1.7 Å for Pb", "hse06_gap_eV": 3.11, "r2scan_rvv10_gap_without_spin_orbit_coupling_eV": 2.58, "spin_orbit_coupling_included": true, "bare_ionisation_energy_eV": 5.81, "bare_electron_affinity_eV": 2.7}, "film": {"formula": "WN", "space_group": "P-6m2", "lattice_lengths_A": [2.845, 2.845, 2.888], "face": "(10-12)", "cells_in_the_ending": 1, "outer_planes_before_relaxing": "W, N at 0.8 Å, W at 1.2 Å, N at 2.1 Å", "on_the_relaxed_bare_face": "each element's outermost atom lies at a depth of 0.0 Å for W and 0.6 Å for N", "note": "The lattice lengths are the unstrained crystal's, and the bare levels the strained film's.", "bare_work_function_eV": 4.32}, "fit": "2 cells of WN(10-12) on 1 of Pb₂ZrTiO₆(110), with [1-210] along [1-11], in 33.3 Å² and 90 atoms; the film is strained by +2.8% and −0.3% in the plane and −1.0% along its normal", "values": {"electron_barrier_eV": 0.26, "hole_barrier_eV": 2.85, "work_of_separation_J_per_m2": null, "shortest_distance_across_A": 1.93, "interface_dipole_eV": 1.36}, "standard_errors": {}, "definitions": {"electron_barrier_eV": "The substrate's conduction edge less the Fermi level.", "hole_barrier_eV": "The Fermi level less the substrate's valence edge.", "work_of_separation_J_per_m2": "The energy to part the interface into two relaxed slabs, with the film still strained.", "shortest_distance_across_A": "The shortest distance between an atom of the substrate and one of the film.", "interface_dipole_eV": "How far joining raises the film's levels against the substrate's, from where a common vacuum level puts them."}, "search": ["Pb₂ZrTiO₆ ends, before relaxing and in one cell of its face, in ZrTiO₄, Pb₂O₂ at 2.0 Å", "WN ends, before relaxing and in one cell of its face, in W, N at 0.8 Å, W at 1.2 Å, N at 2.1 Å", "Pb₂ZrTiO₆'s indices are on its ordered cell's axes, and its (110) is the (100) face of its parent perovskite"], "other_endings": null, "bonding": "shortest distance across 1.93 Å (W–O, the film's atom first); contacts within 1.17 times their covalent radii and 0.7 Å of both atoms' shortest: W–O 6.0 per nm² at 1.93–1.96 Å, W–Zr 3.0 per nm² at 3.14 Å", "structure": {"cell_A": [[5.772, 0.0, 0.0], [-0.177, 5.769, 0.0], [0.0, 0.0, 44.8]], "symbols": "O Pb Pb O Zr Ti O O O O O Pb Pb O Zr Ti O O O O O Pb Pb O Zr Ti O O O O O Pb Pb O Zr Ti O O O O O Pb Pb O Zr Ti O O O O N W N W N W N W N W N W N W N W N W N W N W N W N W N W N W N W N W N W N W N W", "substrate_atoms": 50, "positions_from_the_learned_potential_A": [[4.8, 1.56, 6.53], [4.1, 3.86, 6.63], [1.29, 1.42, 6.56], [1.71, 3.7, 6.66], [4.5, 1.13, 8.53], [1.47, 4.09, 8.48], [3.43, 2.86, 8.58], [-0.03, 5.16, 8.42], [2.82, 5.53, 8.45], [0.63, 2.26, 8.63], [1.75, 3.92, 10.5], [1.43, 1.33, 10.64], [4.19, 4.09, 10.59], [4.72, 1.11, 10.62], [1.51, 4.14, 12.57], [4.49, 1.24, 12.57], [0.11, 5.5, 12.57], [3.18, 2.52, 12.57], [0.28, 2.45, 12.57], [3.16, 5.42, 12.57], [4.69, 1.05, 14.52], [4.25, 4.28, 14.58], [1.45, 1.39, 14.58], [1.72, 3.93, 14.64], [4.48, 1.25, 16.59], [1.52, 4.12, 16.59], [3.08, 2.61, 16.59], [0.2, 5.4, 16.59], [3.07, 5.33, 16.59], [0.36, 2.53, 16.59], [1.72, 3.93, 18.54], [1.45, 1.39, 18.6], [4.25, 4.28, 18.6], [4.69, 1.05, 18.66], [1.52, 4.12, 20.59], [4.47, 1.22, 20.63], [0.09, 5.48, 20.74], [3.24, 2.59, 20.58], [0.32, 2.42, 20.55], [3.1, 5.49, 20.67], [4.7, 1.38, 22.61], [4.28, 3.93, 22.63], [1.38, 1.26, 22.51], [1.71, 3.75, 22.64], [4.57, 1.01, 24.73], [1.53, 4.22, 24.48], [3.24, 2.76, 24.76], [0.15, 5.42, 24.42], [2.95, 5.44, 24.44], [0.27, 2.63, 24.73], [0.1, 2.01, 38.27], [1.56, 0.9, 37.55], [1.47, 4.55, 37.13], [2.94, 3.13, 36.51], [0.13, 0.89, 35.92], [1.44, 5.22, 35.17], [1.5, 3.09, 34.83], [2.99, 1.65, 33.97], [0.0, 5.22, 33.56], [1.49, 3.77, 32.75], [1.57, 1.6, 32.35], [3.06, 0.17, 31.53], [0.07, 3.77, 31.11], [1.57, 2.31, 30.32], [1.63, 0.14, 29.93], [2.96, 4.51, 29.06], [0.14, 2.36, 28.74], [1.63, 0.91, 27.87], [1.49, 4.58, 27.52], [3.08, 2.95, 26.65], [2.99, 2.01, 38.27], [4.44, 0.9, 37.55], [4.35, 4.55, 37.13], [0.05, 3.13, 36.51], [3.02, 0.89, 35.92], [4.32, 5.22, 35.17], [4.39, 3.09, 34.83], [0.11, 1.65, 33.97], [2.89, 5.22, 33.56], [4.38, 3.77, 32.75], [4.46, 1.6, 32.35], [0.18, 0.16, 31.53], [2.96, 3.77, 31.13], [4.47, 2.3, 30.32], [4.53, 0.13, 29.92], [0.04, 4.51, 29.02], [3.04, 2.36, 28.76], [4.48, 0.93, 27.84], [4.33, 4.58, 27.47], [0.46, 2.87, 26.66]], "relaxed_positions_A": [[4.8, 1.56, 6.53], [4.1, 3.86, 6.63], [1.29, 1.42, 6.56], [1.71, 3.7, 6.66], [4.5, 1.13, 8.53], [1.47, 4.09, 8.48], [3.43, 2.86, 8.58], [-0.03, 5.16, 8.42], [2.82, 5.53, 8.45], [0.63, 2.26, 8.63], [1.75, 3.92, 10.5], [1.43, 1.33, 10.64], [4.19, 4.09, 10.59], [4.72, 1.11, 10.62], [1.51, 4.14, 12.57], [4.49, 1.24, 12.57], [0.11, 5.5, 12.57], [3.18, 2.52, 12.57], [0.28, 2.45, 12.57], [3.16, 5.42, 12.57], [4.69, 1.05, 14.52], [4.25, 4.28, 14.58], [1.45, 1.39, 14.58], [1.72, 3.93, 14.64], [4.48, 1.25, 16.59], [1.52, 4.12, 16.59], [3.08, 2.61, 16.59], [0.2, 5.4, 16.59], [3.07, 5.33, 16.59], [0.36, 2.53, 16.59], [1.72, 3.93, 18.54], [1.45, 1.39, 18.6], [4.25, 4.28, 18.6], [4.69, 1.05, 18.66], [1.52, 4.12, 20.59], [4.49, 1.24, 20.65], [0.08, 5.47, 20.75], [3.25, 2.59, 20.56], [0.33, 2.42, 20.52], [3.11, 5.49, 20.67], [4.71, 1.39, 22.61], [4.31, 4.0, 22.64], [1.42, 1.28, 22.53], [1.71, 3.72, 22.62], [4.61, 1.04, 24.75], [1.57, 4.24, 24.45], [3.23, 2.74, 24.77], [0.15, 5.42, 24.38], [3.0, 5.43, 24.39], [0.29, 2.65, 24.74], [0.01, 2.05, 38.32], [1.46, 0.94, 37.61], [1.37, 4.58, 37.19], [2.84, 3.17, 36.56], [0.04, 0.93, 35.98], [1.34, 5.25, 35.23], [1.41, 3.13, 34.89], [2.9, 1.69, 34.03], [-0.09, 5.26, 33.62], [1.4, 3.8, 32.81], [1.48, 1.63, 32.4], [2.98, 0.21, 31.58], [-0.02, 3.76, 31.15], [1.47, 2.32, 30.37], [1.52, 0.16, 30.0], [2.81, 4.55, 29.09], [0.03, 2.34, 28.7], [1.49, 0.96, 27.92], [1.33, 4.68, 27.57], [3.06, 2.93, 26.68], [2.9, 2.05, 38.32], [4.35, 0.94, 37.61], [4.26, 4.58, 37.19], [-0.04, 3.17, 36.56], [2.92, 0.93, 35.98], [4.23, 5.25, 35.23], [4.29, 3.13, 34.89], [0.01, 1.69, 34.03], [2.8, 5.26, 33.62], [4.28, 3.8, 32.81], [4.36, 1.63, 32.4], [0.06, 0.18, 31.58], [2.87, 3.77, 31.16], [4.38, 2.3, 30.35], [4.42, 0.14, 29.95], [-0.1, 4.54, 29.06], [2.93, 2.36, 28.77], [4.38, 0.94, 27.88], [4.19, 4.59, 27.51], [0.51, 2.94, 26.67]], "largest_force_eV_per_A": 0.074}, "notes_on_the_results": {"warnings": ["The comparison with measurements had no search of the whole zone, and took every spin–orbit shift from r²SCAN, so it doesn't test how the edges of Pb₂ZrTiO₆ are found here."], "why_null": "Values of work_of_separation_J_per_m2 and other_endings that aren't known to be sound are left out."}, "run_times": ["structure search with the learned potential PET-MAD and D3 (90 atoms): 500 s on 16 vCPUs (AMD EPYC).", "r²SCAN+rVV10 potentials and edges of a bulk crystal in our DFT code (10 atoms): 7 s on 16 vCPUs (AMD EPYC).", "HSE06 band edges of a bulk crystal in our DFT code (10 atoms): 39 s on 16 vCPUs (Intel Xeon).", "r²SCAN+rVV10 relaxation of a slab in our DFT code, 5 runs (40 to 90 atoms): 40 to 605 s each on 16 vCPUs (AMD EPYC).", "r²SCAN+rVV10 single point of a slab in our DFT code, 5 runs (40 to 90 atoms): 45 to 209 s each on 16 vCPUs (AMD EPYC).", "HSE06 band edges of Pb₂ZrTiO₆, at listed points and over the zone, in our DFT code (10 atoms): 21 s on 16 vCPUs (AMD EPYC).", "HSE06 band edges of Pb₂ZrTiO₆ over the zone, without and with spin–orbit coupling, each started from r²SCAN, in our DFT code (10 atoms): 351 s on 16 vCPUs (Intel Xeon)."]}